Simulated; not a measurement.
{"material": "Fm-3m RbCl(100) on I-42d AgAlTe₂(101)", "family": "junctions of semiconductors and insulators", "design": {"substrate": "AgAlTe2", "film": "RbCl", "fit": 1}, "method": "One abrupt interface between two stoichiometric slabs in vacuum, at 0 K, with the film strained to the substrate. Indices are on the axes of each space group's standard setting. Each crystal was relaxed beforehand in r²SCAN+rVV10 in VASP. The learned potential PET-MAD ranked its faces and endings, and with D3 chose the arrangement, and but for magnetic metals and some other magnets set the film's thinning and inner displacements and each slab's far face, which DFT holds as they are. r²SCAN+rVV10 in our DFT code (PAW, 480 eV, dipole correction) relaxed up to 6 Å on each side of the interface, and the same atoms of each slab alone, for up to three pairs of endings. The values are those of the pair with the highest work of separation less the cost of its two cuts, which is the potential's less what the bare slabs gain in DFT. Band edges are those of the unstrained bulk crystals in HSE06, plus any spin–orbit shift from r²SCAN in VASP, lined up by the atoms' potentials in each slab's middle, and followed to the interface along any field there.", "check_against_measurements": {"summary": "The valence offsets were compared with published measurements on 103 pairs, whatever face was measured, and the conduction offsets on 40, many of them derived from measured gaps. They were 0.91 and 0.93 eV off (root mean square). Half of the valence offsets were within 0.38 eV, but 19 missed by over 1 eV, and the worst by 3.9 eV. Sorted afterwards, those with a face that is said to be made neutral by a partly filled plane, or with a warning of a field, did no better than predicting no change, and those with a gap of over 6 eV were about 1.2 eV off. The work and the dipole are unchecked. About a fifth of the library was added after this comparison: most of its magnets, ordered alloys and semimetals, every crystal of over 24 atoms, and those with Pr, Nd or a noble gas.", "properties": {"valence offset": {"bar": "missed, with a mean error in a change of 0.92 eV, against a bar of 0.35 and 1.76 for predicting no change", "least_change_taken_as_resolved": "0.95 eV"}, "conduction offset": {"bar": "missed, with a mean error in a change of 0.70 eV, against a bar of 0.35 and 1.42 for predicting no change", "least_change_taken_as_resolved": "0.95 eV"}}}, "known_limit": "Our DFT code often warns that a k-mesh, which is shifted off Γ, lacks the crystal's symmetry. For 107 bulk crystals with that warning, the HSE06 gaps were within 0.1 eV of VASP's. Its effect on the slabs is untested.", "warnings": ["Nothing tests how far the two crystals would react in time, or whether this interface could be grown. Other faces, endings or oxygen contents can give very different values."], "caution": "Some of these results are doubtful; see the notes after them.", "substrate": {"formula": "AgAlTe2", "space_group": "I-42d", "lattice_lengths_A": [6.338, 6.338, 12.03], "face": "(101)", "cells_in_the_ending": 1, "outer_planes_before_relaxing": "Te, Al at 0.6 Å, Te at 1.3 Å, Al at 2.0 Å", "on_the_relaxed_bare_face": "each element's outermost atom lies at a depth of 0.0 Å for Te, 1.3 Å for Al and 3.2 Å for Ag", "hse06_gap_eV": 1.96, "r2scan_rvv10_gap_without_spin_orbit_coupling_eV": 1.71, "spin_orbit_coupling_included": true, "bare_ionisation_energy_eV": 5.55, "bare_electron_affinity_eV": 3.58}, "film": {"formula": "RbCl", "space_group": "Fm-3m", "lattice_lengths_A": [6.553, 6.553, 6.553], "face": "(100)", "cells_in_the_ending": 1, "outer_planes_before_relaxing": "RbCl, RbCl at 3.3 Å", "on_the_relaxed_bare_face": "each element's outermost atom lies at a depth of 0.0 Å for Cl and 0.0 Å for Rb", "note": "The lattice lengths are the unstrained crystal's, and the bare levels the strained film's.", "hse06_gap_eV": 6.29, "r2scan_rvv10_gap_without_spin_orbit_coupling_eV": 5.52, "spin_orbit_coupling_included": true, "bare_ionisation_energy_eV": 6.95, "bare_electron_affinity_eV": 0.66}, "fit": "4 cells of RbCl(100) on 2 of AgAlTe₂(101), with [001] along [010], in 86.2 Å² and 112 atoms; the film is strained by +3.7% and −3.3% in the plane and +0.3% along its normal", "values": {"valence_offset_eV": -3.23, "conduction_offset_eV": 1.1, "work_of_separation_J_per_m2": 0.29, "shortest_distance_across_A": 2.25, "interface_dipole_eV": -1.82, "alignment": "straddling (type I), with the lower conduction edge in AgAlTe₂ and the higher valence edge in AgAlTe₂"}, "standard_errors": {}, "definitions": {"valence_offset_eV": "The film's valence edge less the substrate's.", "conduction_offset_eV": "The film's conduction edge less the substrate's.", "work_of_separation_J_per_m2": "The energy to part the interface into two relaxed slabs, with the film still strained.", "shortest_distance_across_A": "The shortest distance between an atom of the substrate and one of the film.", "interface_dipole_eV": "How far joining raises the film's levels against the substrate's, from where a common vacuum level puts them."}, "search": ["the learned potential PET-MAD, with D3's dispersion, relaxed 32 placings of 2 pairs of endings, and has a work of separation of 0.30 J/m² for this one", "AgAlTe₂ ends, before relaxing and in one cell of its face, in Te, Al at 0.6 Å, Te at 1.3 Å, Al at 2.0 Å", "RbCl ends, before relaxing and in one cell of its face, in RbCl, RbCl at 3.3 Å"], "other_endings": ["in the same DFT with AgAlTe₂ ending in Ag, Te at 0.7 Å, Ag at 1.4 Å, Te at 2.2 Å, which ranks 0.11 J/m² behind: valence offset −2.23 eV, conduction offset +2.10 eV, dipole −0.71 eV and work of separation 0.18 J/m², with a bare ionisation energy of 5.44 eV for AgAlTe₂ and Cl–Ag nearest across (its joined cell's furthest atom, of Ag, moved 1.54 Å; less sure, for a rearranged joined cell and a rearranged bare slab)"], "bonding": "shortest distance across 2.25 Å (Cl–Al, the film's atom first); contacts within 1.17 times their covalent radii and 0.7 Å of both atoms' shortest: Cl–Al 1.2 per nm² at 2.25 Å, Rb–Te 5.8 per nm² at 3.63–4.12 Å", "structure": {"cell_A": [[6.338, 0.0, 0.0], [0.0, 13.597, 0.0], [0.0, 0.0, 53.76]], "symbols": "Ag Te Ag Te Al Te Al Te Ag Te Ag Te Al Te Al Te Ag Te Ag Te Al Te Al Te Ag Te Ag Te Al Te Al Te Ag Te Ag Te Al Te Al Te Ag Te Ag Te Al Te Al Te Ag Te Ag Te Al Te Al Te Ag Te Ag Te Al Te Al Te Rb Cl Rb Cl Rb Cl Rb Cl Rb Cl Rb Cl Rb Cl Rb Cl Rb Cl Rb Cl Rb Cl Rb Cl Rb Cl Rb Cl Rb Cl Rb Cl Rb Cl Rb Cl Rb Cl Rb Cl Rb Cl Rb Cl Rb Cl Rb Cl", "substrate_atoms": 64, "positions_from_the_learned_potential_A": [[6.1, 2.42, 7.42], [4.12, 3.92, 6.6], [5.96, 5.28, 8.07], [1.75, 1.1, 8.53], [3.26, 3.26, 8.94], [1.76, 5.29, 9.77], [0.02, 0.61, 10.45], [4.76, 2.61, 11.02], [6.34, 4.73, 11.85], [1.46, 0.01, 12.55], [3.17, 2.07, 13.25], [1.58, 4.2, 14.07], [3.17, 6.21, 14.65], [4.88, 1.48, 15.35], [6.34, 3.55, 16.05], [4.75, 5.56, 16.64], [3.17, 0.89, 17.46], [1.46, 2.96, 18.16], [3.17, 5.03, 18.86], [4.75, 0.36, 19.67], [6.34, 2.37, 20.26], [4.88, 4.44, 20.96], [6.34, 6.51, 21.66], [1.58, 1.72, 22.25], [3.14, 3.85, 23.13], [1.46, 5.98, 23.75], [0.17, 0.99, 24.54], [4.96, 3.25, 25.14], [6.32, 5.44, 25.87], [1.7, 0.52, 26.82], [2.77, 2.81, 26.36], [1.8, 4.78, 27.61], [2.93, 9.22, 7.42], [0.95, 10.72, 6.6], [2.79, 12.08, 8.07], [4.92, 7.9, 8.53], [0.09, 10.06, 8.94], [4.93, 12.09, 9.77], [3.18, 7.41, 10.45], [1.59, 9.4, 11.02], [3.17, 11.53, 11.85], [4.62, 6.8, 12.55], [6.34, 8.87, 13.25], [4.75, 11.0, 14.07], [6.34, 13.01, 14.65], [1.71, 8.28, 15.35], [3.17, 10.35, 16.05], [1.58, 12.36, 16.64], [6.34, 7.69, 17.46], [4.62, 9.76, 18.16], [6.34, 11.83, 18.86], [1.58, 7.16, 19.67], [3.17, 9.17, 20.26], [1.71, 11.24, 20.96], [3.17, 13.3, 21.66], [4.75, 8.51, 22.25], [0.01, 10.64, 23.1], [4.61, 12.71, 23.76], [3.31, 7.93, 24.56], [1.63, 10.05, 25.28], [3.16, 12.11, 25.87], [4.81, 7.32, 26.81], [6.24, 9.5, 27.17], [4.8, 11.56, 27.77], [3.3, 13.04, 47.16], [0.13, 13.04, 47.16], [0.14, 13.05, 43.9], [3.31, 13.04, 43.91], [3.3, 13.04, 40.61], [0.13, 13.04, 40.61], [0.13, 13.04, 37.33], [3.3, 13.04, 37.33], [3.28, 13.11, 34.08], [0.11, 12.97, 33.96], [0.09, 13.35, 30.54], [3.24, 13.09, 30.93], [3.3, 6.25, 47.16], [0.13, 6.25, 47.16], [0.14, 6.25, 43.9], [3.31, 6.25, 43.91], [3.3, 6.24, 40.61], [0.13, 6.24, 40.61], [0.13, 6.24, 37.33], [3.3, 6.24, 37.33], [3.3, 6.24, 34.07], [0.13, 6.34, 33.98], [0.1, 6.08, 30.59], [3.3, 6.41, 30.92], [0.13, 2.85, 47.16], [3.3, 2.85, 47.16], [3.31, 2.85, 43.9], [0.14, 2.85, 43.91], [0.13, 2.84, 40.61], [3.3, 2.84, 40.61], [3.3, 2.84, 37.33], [0.13, 2.84, 37.33], [0.09, 2.86, 34.08], [3.25, 2.88, 34.04], [3.15, 2.9, 30.73], [6.31, 2.88, 30.91], [0.13, 9.65, 47.16], [3.3, 9.64, 47.16], [3.31, 9.65, 43.9], [0.14, 9.64, 43.91], [0.13, 9.64, 40.61], [3.3, 9.64, 40.61], [3.3, 9.64, 37.33], [0.13, 9.64, 37.33], [0.18, 9.65, 34.15], [3.35, 9.68, 33.92], [3.62, 9.66, 30.62], [0.78, 9.18, 29.21]], "relaxed_positions_A": [[6.1, 2.42, 7.42], [4.12, 3.92, 6.6], [5.96, 5.28, 8.07], [1.75, 1.1, 8.53], [3.26, 3.26, 8.94], [1.76, 5.29, 9.77], [0.02, 0.61, 10.45], [4.76, 2.61, 11.02], [6.34, 4.73, 11.85], [1.46, 0.01, 12.55], [3.17, 2.07, 13.25], [1.58, 4.2, 14.07], [3.17, 6.21, 14.65], [4.88, 1.48, 15.35], [6.34, 3.55, 16.05], [4.75, 5.56, 16.64], [3.17, 0.89, 17.46], [1.46, 2.96, 18.16], [3.17, 5.03, 18.86], [4.75, 0.36, 19.67], [6.34, 2.37, 20.26], [4.88, 4.44, 20.96], [6.34, 6.51, 21.66], [1.58, 1.72, 22.25], [3.14, 3.85, 23.13], [1.46, 5.98, 23.75], [0.17, 0.99, 24.54], [4.96, 3.25, 25.14], [6.32, 5.44, 25.87], [1.7, 0.52, 26.82], [2.77, 2.81, 26.36], [1.8, 4.78, 27.61], [2.93, 9.22, 7.42], [0.95, 10.72, 6.6], [2.79, 12.08, 8.07], [4.92, 7.9, 8.53], [0.09, 10.06, 8.94], [4.93, 12.09, 9.77], [3.18, 7.41, 10.45], [1.59, 9.4, 11.02], [3.17, 11.53, 11.85], [4.62, 6.8, 12.55], [6.34, 8.87, 13.25], [4.75, 11.0, 14.07], [6.34, 13.01, 14.65], [1.71, 8.28, 15.35], [3.17, 10.35, 16.05], [1.58, 12.36, 16.64], [6.34, 7.69, 17.46], [4.62, 9.76, 18.16], [6.34, 11.83, 18.86], [1.58, 7.16, 19.67], [3.17, 9.17, 20.26], [1.71, 11.24, 20.96], [3.17, 13.3, 21.66], [4.75, 8.51, 22.25], [0.01, 10.64, 23.1], [4.61, 12.71, 23.76], [3.31, 7.93, 24.56], [1.63, 10.05, 25.28], [3.16, 12.11, 25.87], [4.81, 7.32, 26.81], [6.24, 9.5, 27.17], [4.8, 11.56, 27.77], [3.3, 13.04, 47.16], [0.13, 13.04, 47.16], [0.14, 13.05, 43.9], [3.31, 13.04, 43.91], [3.3, 13.04, 40.61], [0.13, 13.04, 40.61], [0.13, 13.04, 37.33], [3.3, 13.04, 37.33], [3.28, 13.11, 34.08], [0.11, 12.97, 33.96], [0.09, 13.35, 30.54], [3.24, 13.09, 30.93], [3.3, 6.25, 47.16], [0.13, 6.25, 47.16], [0.14, 6.25, 43.9], [3.31, 6.25, 43.91], [3.3, 6.24, 40.61], [0.13, 6.24, 40.61], [0.13, 6.24, 37.33], [3.3, 6.24, 37.33], [3.3, 6.24, 34.07], [0.13, 6.34, 33.98], [0.1, 6.08, 30.59], [3.3, 6.41, 30.92], [0.13, 2.85, 47.16], [3.3, 2.85, 47.16], [3.31, 2.85, 43.9], [0.14, 2.85, 43.91], [0.13, 2.84, 40.61], [3.3, 2.84, 40.61], [3.3, 2.84, 37.33], [0.13, 2.84, 37.33], [0.09, 2.86, 34.08], [3.25, 2.88, 34.04], [3.15, 2.9, 30.73], [6.31, 2.88, 30.91], [0.13, 9.65, 47.16], [3.3, 9.64, 47.16], [3.31, 9.65, 43.9], [0.14, 9.64, 43.91], [0.13, 9.64, 40.61], [3.3, 9.64, 40.61], [3.3, 9.64, 37.33], [0.13, 9.64, 37.33], [0.18, 9.65, 34.15], [3.35, 9.68, 33.92], [3.62, 9.66, 30.62], [0.78, 9.18, 29.21]], "largest_force_eV_per_A": 0.07}, "notes_on_the_results": {"warnings": ["The joined cell has rearranged, moving an atom of Cl in RbCl by 1.7 Å, and another search could end elsewhere."]}, "run_times": ["structure search with the learned potential PET-MAD and D3 (112 atoms): 189 s on 16 vCPUs (AMD EPYC).", "r²SCAN+rVV10 potentials and edges of a bulk crystal in our DFT code, 2 runs (2 to 8 atoms): 4 to 5 s each on 16 vCPUs (AMD EPYC).", "HSE06 band edges of a bulk crystal in our DFT code, 2 runs (2 to 8 atoms): 5 to 17 s each on 16 vCPUs (AMD EPYC).", "r²SCAN+rVV10 relaxation of a slab in our DFT code, 5 runs (48 to 112 atoms): 32 to 387 s each on 16 vCPUs (AMD EPYC, Intel Xeon).", "r²SCAN+rVV10 single point of a slab in our DFT code, 5 runs (48 to 112 atoms): 26 to 168 s each on 16 vCPUs (AMD EPYC, Intel Xeon)."]}